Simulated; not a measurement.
{"material": "P6/mmm BaAg₅(0001) on Pnma SrCO₃(001)", "family": "metals on semiconductors and insulators", "design": {"substrate": "SrCO3", "film": "BaAg5", "fit": 1}, "method": "One abrupt interface between two stoichiometric slabs in vacuum, at 0 K, with the film strained to the substrate. Indices are on the axes of each space group's standard setting. Each crystal was relaxed beforehand in r²SCAN+rVV10 in VASP. The learned potential PET-MAD ranked its faces and endings, and with D3 chose the arrangement, and but for magnetic metals and some other magnets set the film's thinning and inner displacements and each slab's far face, which DFT holds as they are. r²SCAN+rVV10 in our DFT code (PAW, 480 eV, dipole correction) relaxed up to 6 Å on each side of the interface, and the same atoms of each slab alone, for up to three pairs of endings. The values are those of the pair with the highest work of separation less the cost of its two cuts, which is the potential's less what the bare slabs gain in DFT. Band edges are those of the unstrained bulk crystals in HSE06, plus any spin–orbit shift from r²SCAN in VASP, lined up by the atoms' potentials in each slab's middle, and followed to the interface along any field there.", "check_against_measurements": {"summary": "The barriers were compared with published measurements on 249 pairs, whatever face was measured and with a pair's two barriers related by its measured gap, and were 0.45 eV off for electrons and 0.53 for holes (root mean square), with the largest misses on wide gaps. Their differences between two substrates under one metal beat predicting none, though for electrons only narrowly without the gaps of over 5 eV, but those between two metals on one substrate didn't: they were 0.44 eV off against 0.38, though 70% of those measured at 0.2 eV or more had the right sign. The works were compared with those of 62 pairs, mostly from liquid drops on ceramics or glass and then raised by 28% (the median by which the solid metals' calculated surface energies exceed their liquids' measured surface tensions), and were 0.76 J/m² too high on average, most of all on nitrides, SiC and diamond, and their differences were worse than predicting none (1.04 against 0.54 J/m²). The dipole is unchecked. Where two metals' barriers were calculated to differ by 0.65 eV or more, the measured difference was typically a third of that, so a ranking of metals is the calculation's, and may not hold in real contacts. The 25 electron barriers that were calculated at 0.6 eV or less, with 1.5 eV or more for holes, were 0.5 eV too low on average. About a fifth of the library was added after this comparison: most of its magnets, ordered alloys and semimetals, every crystal of over 24 atoms, and those with Pr, Nd or a noble gas. Eleven electron barriers with those metals, seven of them Cr's, were then 0.77 eV off, or 0.43 without Cr on BN, which was 2.2 eV too low. Three more were stopped unfinished.", "properties": {"electron barrier": {"bar": "missed, with an error in a change of substrate of 0.63 eV, against a bar of 0.40 and 1.31 for predicting no change", "least_change_taken_as_resolved": "0.65 eV"}, "hole barrier": {"bar": "missed, with an error in a change of substrate of 0.80 eV, against a bar of 0.40 and 1.71 for predicting no change", "least_change_taken_as_resolved": "0.8 eV"}}, "failed": {"a barrier's change between two metals on one substrate": "an error of 0.44 eV, against a bar of 0.40 and 0.38 for predicting no change", "work of separation": "an error in a change of 1.04 J/m², against a bar of 0.45 and 0.54 for predicting no change"}}, "known_limit": "Against measurements of liquid metals on crystals with a gap, this method's works of separation did worse than predicting no change. They are those of ideal, clean faces, and can be many times the measured ones, above all on diamond, SiC and nitrides.", "warnings": ["Nothing tests how far the two crystals would react in time, or whether this interface could be grown. Other faces, endings or oxygen contents can give very different values."], "substrate": {"formula": "SrCO3", "space_group": "Pnma", "lattice_lengths_A": [5.914, 5.107, 8.407], "face": "(001)", "cells_in_the_ending": 1, "outer_planes_before_relaxing": "SrO, O₂ at 0.8 Å, C₂ at 1.4 Å, O₂ at 2.0 Å", "on_the_relaxed_bare_face": "each element's outermost atom lies at a depth of 0.0 Å for O, 0.2 Å for Sr and 1.3 Å for C", "hse06_gap_eV": 6.4, "r2scan_rvv10_gap_without_spin_orbit_coupling_eV": 5.05, "spin_orbit_coupling_included": true, "bare_ionisation_energy_eV": 5.79, "bare_electron_affinity_eV": -0.61}, "film": {"formula": "BaAg5", "space_group": "P6/mmm", "lattice_lengths_A": [5.825, 5.825, 4.541], "face": "(0001)", "cells_in_the_ending": 1, "outer_planes_before_relaxing": "BaAg₂, Ag₃ at 2.3 Å", "on_the_relaxed_bare_face": "each element's outermost atom lies at a depth of 0.0 Å for Ba and 0.2 Å for Ag", "note": "The lattice lengths are the unstrained crystal's, and the bare levels the strained film's.", "bare_work_function_eV": 3.06}, "fit": "2 cells of BaAg₅(0001) on 2 of SrCO₃(001), with [11-20] along [100], in 60.4 Å² and 136 atoms; the film is strained by +1.5% and +1.2% in the plane and −1.1% along its normal", "values": {"electron_barrier_eV": 1.71, "hole_barrier_eV": 4.69, "work_of_separation_J_per_m2": 0.85, "shortest_distance_across_A": 2.65, "interface_dipole_eV": 1.96}, "standard_errors": {}, "definitions": {"electron_barrier_eV": "The substrate's conduction edge less the Fermi level.", "hole_barrier_eV": "The Fermi level less the substrate's valence edge.", "work_of_separation_J_per_m2": "The energy to part the interface into two relaxed slabs, with the film still strained.", "shortest_distance_across_A": "The shortest distance between an atom of the substrate and one of the film.", "interface_dipole_eV": "How far joining raises the film's levels against the substrate's, from where a common vacuum level puts them."}, "search": ["the learned potential PET-MAD, with D3's dispersion, relaxed 32 placings of 2 pairs of endings, and has a work of separation of 1.10 J/m² for this one", "SrCO₃ ends, before relaxing and in one cell of its face, in SrO, O₂ at 0.8 Å, C₂ at 1.4 Å, O₂ at 2.0 Å", "BaAg₅ ends, before relaxing and in one cell of its face, in BaAg₂, Ag₃ at 2.3 Å"], "other_endings": ["in the same DFT with BaAg₅ ending in Ag₃, BaAg₂ at 2.3 Å, which ranks 0.42 J/m² behind: electron barrier 3.11 eV, hole barrier 3.29 eV, dipole +1.59 eV and work of separation 0.44 J/m², with a bare work function of 4.09 eV for BaAg₅ and Ag–O nearest across (its joined cell's furthest atom, of Ag, moved 0.33 Å)"], "bonding": "shortest distance across 2.65 Å (Ba–O, the film's atom first); contacts within 1.17 times their covalent radii and 0.7 Å of both atoms' shortest: Ba–O 9.9 per nm² at 2.65–3.10 Å, Ag–Sr 6.6 per nm² at 3.24–3.48 Å", "structure": {"cell_A": [[0.0, 5.914, 0.0], [-10.215, 0.0, 0.0], [0.0, 0.0, 48.0]], "symbols": "Sr O O O C C O O O Sr Sr O O O C C O O O Sr Sr O O O C C O O O Sr Sr O O O C C O O O Sr Sr O O O C C O O O Sr Sr O O O C C O O O Sr Sr O O O C C O O O Sr Sr O O O C C O O O Sr Sr O O O C C O O O Sr Sr O O O C C O O O Sr Ag Ag Ag Ba Ag Ag Ag Ag Ag Ba Ag Ag Ag Ag Ag Ba Ag Ag Ag Ag Ag Ba Ag Ag Ag Ag Ag Ba Ag Ag Ag Ag Ag Ba Ag Ag", "substrate_atoms": 100, "positions_from_the_learned_potential_A": [[-3.83, 1.6, 7.51], [-1.28, 0.75, 7.26], [-0.15, 3.47, 8.12], [-2.4, 3.47, 8.11], [-1.28, 0.56, 8.52], [-1.28, 3.49, 8.73], [-0.17, 0.5, 9.19], [-2.39, 0.51, 9.19], [-1.28, 3.57, 10.03], [-3.83, 4.47, 10.07], [-1.28, 1.45, 11.46], [-3.83, 2.36, 11.5], [-4.95, 5.39, 12.28], [-2.71, 5.39, 12.28], [-3.83, 2.43, 12.78], [-3.83, 5.39, 12.93], [-4.95, 2.43, 13.43], [-2.71, 2.43, 13.43], [-3.83, 5.33, 14.22], [-1.28, 4.4, 14.25], [-3.83, 1.52, 15.66], [-1.28, 0.59, 15.7], [-0.16, 3.48, 16.48], [-2.4, 3.48, 16.48], [-1.28, 0.53, 16.99], [-1.28, 3.48, 17.13], [-0.16, 0.53, 17.64], [-2.4, 0.53, 17.64], [-1.28, 3.54, 18.42], [-3.83, 4.48, 18.46], [-1.28, 1.44, 19.86], [-3.83, 2.37, 19.9], [-4.95, 5.39, 20.69], [-2.71, 5.39, 20.69], [-3.83, 2.43, 21.19], [-3.83, 5.39, 21.34], [-4.95, 2.43, 21.84], [-2.71, 2.43, 21.84], [-3.83, 5.34, 22.63], [-1.27, 4.4, 22.61], [-3.8, 1.51, 24.01], [-1.28, 0.53, 24.29], [-0.17, 3.44, 24.92], [-2.39, 3.44, 24.92], [-1.28, 0.54, 25.58], [-1.28, 3.56, 25.56], [-0.16, 0.55, 26.22], [-2.39, 0.56, 26.23], [-1.28, 3.86, 26.81], [-3.89, 4.51, 26.59], [-8.94, 1.6, 7.51], [-6.39, 0.75, 7.26], [-5.26, 3.47, 8.12], [-7.51, 3.47, 8.11], [-6.38, 0.56, 8.52], [-6.39, 3.49, 8.73], [-5.27, 0.5, 9.19], [-7.49, 0.51, 9.19], [-6.39, 3.57, 10.03], [-8.94, 4.47, 10.07], [-6.38, 1.45, 11.46], [-8.94, 2.36, 11.5], [-10.06, 5.39, 12.28], [-7.82, 5.39, 12.28], [-8.94, 2.43, 12.78], [-8.94, 5.39, 12.93], [-10.06, 2.43, 13.43], [-7.82, 2.43, 13.43], [-8.94, 5.33, 14.22], [-6.38, 4.4, 14.25], [-8.94, 1.52, 15.66], [-6.38, 0.59, 15.7], [-5.27, 3.48, 16.48], [-7.5, 3.48, 16.48], [-6.38, 0.53, 16.99], [-6.38, 3.48, 17.13], [-5.27, 0.53, 17.64], [-7.5, 0.53, 17.64], [-6.38, 3.54, 18.42], [-8.94, 4.48, 18.46], [-6.38, 1.44, 19.86], [-8.94, 2.37, 19.9], [-10.06, 5.39, 20.69], [-7.82, 5.39, 20.69], [-8.94, 2.43, 21.19], [-8.94, 5.39, 21.34], [-10.06, 2.43, 21.84], [-7.82, 2.43, 21.84], [-8.94, 5.34, 22.63], [-6.38, 4.42, 22.55], [-8.96, 1.51, 24.01], [-6.39, 0.53, 24.27], [-5.27, 3.46, 24.76], [-7.5, 3.47, 24.76], [-6.39, 0.6, 25.54], [-6.38, 3.49, 25.39], [-5.27, 0.66, 26.2], [-7.5, 0.67, 26.2], [-6.38, 3.61, 26.68], [-8.87, 4.5, 26.59], [-3.82, 1.12, 40.73], [-6.38, 5.55, 40.74], [-3.83, 4.07, 40.73], [-6.38, 2.59, 38.68], [-2.97, 2.6, 38.52], [-4.67, 5.55, 38.52], [-3.82, 1.11, 36.3], [-6.38, 5.55, 36.3], [-3.82, 4.07, 36.3], [-6.38, 2.72, 33.89], [-2.94, 2.44, 34.05], [-4.67, 5.69, 34.06], [-3.79, 1.06, 31.6], [-6.38, 5.75, 31.88], [-3.7, 4.09, 32.01], [-6.38, 1.79, 28.58], [-3.01, 2.93, 29.61], [-4.91, 4.92, 29.72], [-8.93, 4.07, 40.73], [-1.27, 2.6, 40.74], [-8.94, 1.11, 40.73], [-1.27, 5.55, 38.68], [-8.08, 5.56, 38.52], [-9.78, 2.59, 38.52], [-8.93, 4.07, 36.3], [-1.27, 2.6, 36.3], [-8.93, 1.11, 36.3], [-1.27, 5.45, 34.02], [-8.08, 5.69, 34.06], [-9.81, 2.44, 34.05], [-9.04, 4.09, 32.02], [-1.27, 2.47, 31.76], [-8.97, 1.06, 31.6], [-1.28, 0.09, 28.8], [-7.87, 4.94, 29.72], [-9.76, 2.94, 29.61]], "relaxed_positions_A": [[-3.83, 1.6, 7.51], [-1.28, 0.75, 7.26], [-0.15, 3.47, 8.12], [-2.4, 3.47, 8.11], [-1.28, 0.56, 8.52], [-1.28, 3.49, 8.73], [-0.17, 0.5, 9.19], [-2.39, 0.51, 9.19], [-1.28, 3.57, 10.03], [-3.83, 4.47, 10.07], [-1.28, 1.45, 11.46], [-3.83, 2.36, 11.5], [-4.95, 5.39, 12.28], [-2.71, 5.39, 12.28], [-3.83, 2.43, 12.78], [-3.83, 5.39, 12.93], [-4.95, 2.43, 13.43], [-2.71, 2.43, 13.43], [-3.83, 5.33, 14.22], [-1.28, 4.4, 14.25], [-3.83, 1.52, 15.66], [-1.28, 0.59, 15.7], [-0.16, 3.48, 16.48], [-2.4, 3.48, 16.48], [-1.28, 0.53, 16.99], [-1.28, 3.48, 17.13], [-0.16, 0.53, 17.64], [-2.4, 0.53, 17.64], [-1.28, 3.54, 18.42], [-3.83, 4.48, 18.46], [-1.28, 1.44, 19.86], [-3.83, 2.37, 19.9], [-4.95, 5.39, 20.69], [-2.71, 5.39, 20.69], [-3.83, 2.43, 21.19], [-3.83, 5.39, 21.34], [-4.95, 2.43, 21.84], [-2.71, 2.43, 21.84], [-3.83, 5.34, 22.62], [-1.28, 4.41, 22.69], [-3.8, 1.51, 24.09], [-1.28, 0.57, 24.24], [-0.16, 3.47, 24.9], [-2.39, 3.47, 24.9], [-1.28, 0.55, 25.54], [-1.28, 3.59, 25.56], [-0.16, 0.55, 26.17], [-2.4, 0.55, 26.17], [-1.28, 3.89, 26.79], [-3.9, 4.5, 26.68], [-8.94, 1.6, 7.51], [-6.39, 0.75, 7.26], [-5.26, 3.47, 8.12], [-7.51, 3.47, 8.11], [-6.38, 0.56, 8.52], [-6.39, 3.49, 8.73], [-5.27, 0.5, 9.19], [-7.49, 0.51, 9.19], [-6.39, 3.57, 10.03], [-8.94, 4.47, 10.07], [-6.38, 1.45, 11.46], [-8.94, 2.36, 11.5], [-10.06, 5.39, 12.28], [-7.82, 5.39, 12.28], [-8.94, 2.43, 12.78], [-8.94, 5.39, 12.93], [-10.06, 2.43, 13.43], [-7.82, 2.43, 13.43], [-8.94, 5.33, 14.22], [-6.38, 4.4, 14.25], [-8.94, 1.52, 15.66], [-6.38, 0.59, 15.7], [-5.27, 3.48, 16.48], [-7.5, 3.48, 16.48], [-6.38, 0.53, 16.99], [-6.38, 3.48, 17.13], [-5.27, 0.53, 17.64], [-7.5, 0.53, 17.64], [-6.38, 3.54, 18.42], [-8.94, 4.48, 18.46], [-6.38, 1.44, 19.86], [-8.94, 2.37, 19.9], [-10.06, 5.39, 20.69], [-7.82, 5.39, 20.69], [-8.94, 2.43, 21.19], [-8.94, 5.39, 21.34], [-10.06, 2.43, 21.84], [-7.82, 2.43, 21.84], [-8.94, 5.34, 22.62], [-6.38, 4.43, 22.62], [-8.97, 1.51, 24.09], [-6.38, 0.57, 24.17], [-5.27, 3.49, 24.77], [-7.5, 3.49, 24.77], [-6.38, 0.59, 25.47], [-6.38, 3.48, 25.41], [-5.27, 0.63, 26.1], [-7.5, 0.63, 26.1], [-6.38, 3.55, 26.69], [-8.86, 4.5, 26.68], [-3.83, 1.06, 40.77], [-6.39, 5.5, 40.77], [-3.83, 4.02, 40.77], [-6.38, 2.54, 38.71], [-2.97, 2.55, 38.56], [-4.68, 5.5, 38.56], [-3.83, 1.06, 36.33], [-6.38, 5.5, 36.33], [-3.83, 4.02, 36.33], [-6.38, 2.64, 33.97], [-2.94, 2.4, 34.08], [-4.67, 5.62, 34.1], [-3.8, 1.02, 31.67], [-6.38, 5.61, 31.93], [-3.75, 4.03, 32.03], [-6.38, 1.85, 28.72], [-3.04, 2.88, 29.63], [-4.89, 4.96, 29.73], [-8.94, 4.02, 40.77], [-1.28, 2.54, 40.77], [-8.94, 1.06, 40.77], [-1.27, 5.5, 38.71], [-8.08, 5.5, 38.56], [-9.79, 2.54, 38.56], [-8.93, 4.02, 36.33], [-1.27, 2.54, 36.33], [-8.94, 1.06, 36.33], [-1.27, 5.4, 34.01], [-8.1, 5.62, 34.1], [-9.82, 2.4, 34.08], [-9.01, 4.03, 32.03], [-1.27, 2.47, 31.77], [-8.96, 1.02, 31.67], [-1.28, 0.04, 28.94], [-7.88, 4.96, 29.73], [-9.72, 2.88, 29.63]], "largest_force_eV_per_A": 0.076}, "run_times": ["structure search with the learned potential PET-MAD and D3 (136 atoms): 581 s on 16 vCPUs (AMD EPYC).", "r²SCAN+rVV10 potentials and edges of a bulk crystal in our DFT code (20 atoms): 7 s on 16 vCPUs (AMD EPYC).", "HSE06 band edges of a bulk crystal in our DFT code (20 atoms): 9 s on 16 vCPUs (AMD EPYC).", "r²SCAN+rVV10 relaxation of a slab in our DFT code (136 atoms): 2,801 s on 16 vCPUs (Intel Xeon).", "r²SCAN+rVV10 single point of a slab in our DFT code, 5 runs (36 to 136 atoms): 55 to 727 s each on 16 vCPUs (Intel Xeon).", "r²SCAN+rVV10 relaxation of a slab in our DFT code, 4 runs (36 to 136 atoms): 49 to 1,236 s each on 16 vCPUs (AMD EPYC, Intel Xeon)."]}